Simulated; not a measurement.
{"series": "Adsorption of Hf(NEtMe)4 on layered materials", "what_changes": "the material", "about": "These values are gathered from the members' own records, and the series may have further members that aren't given here. A pair of members is compared in the methods that have both. The methods disagree on it if two put it in opposite orders, each by more than any stated margin, and it's otherwise too close to tell if one is within that margin. Signs are counted likewise. A percentage is null where the mean size is within the margin. Agreement between methods doesn't show that they're right.", "quantities": [{"quantity": "adsorption energy, in eV", "methods_and_checks": ["Plane-wave PAW DFT, with one adsorbate in a periodic slab's cell. A learned potential proposed the poses, r²SCAN+rVV10 relaxed the best, and the other functionals took its lowest structure, which they relaxed again on metals and left as it was elsewhere, so another form may be lower in them. Each value is for the lowest structure found in which the adsorbate stays whole, counted from the clean slab and the free adsorbate, and is negative for binding. A member that reacted in every start, or in effect in its lowest structure, is missing. Reactions weren't searched for and no barrier was calculated, so a member with no remark on a lower product may be only metastable too. Members can also differ in their cell, as each one's coverage shows, and unlike surfaces in their slab's thickness and in how fully they're ended."], "members": [{"member": "a free sheet of graphene", "note": "0.8 per nm²; no bond to the surface; its class is unchecked against measurements. ", "r²SCAN+rVV10": -0.83, "rev-vdW-DF2": -0.79, "RPBE-D3": -0.82}, {"member": "a free monolayer of h-BN", "note": "0.7 per nm²; no bond to the surface; its class is unchecked against measurements. ", "r²SCAN+rVV10": -0.74, "rev-vdW-DF2": -0.7, "RPBE-D3": -0.71, "HSE06-D3": -0.81, "ωB97M-V": -0.88}, {"member": "a free monolayer of MoS₂", "note": "0.7 per nm²; no bond to the surface; its class is unchecked against measurements", "r²SCAN+rVV10": -0.87, "rev-vdW-DF2": -0.84, "RPBE-D3": -0.97, "HSE06-D3": -1.23, "ωB97M-V": -1.03}, {"member": "a free monolayer of WS₂", "note": "0.7 per nm²; no bond to the surface; its class is unchecked against measurements. ", "r²SCAN+rVV10": -0.83, "rev-vdW-DF2": -0.78, "RPBE-D3": -1.0, "HSE06-D3": -1.32, "ωB97M-V": -1.04}, {"member": "a free monolayer of WSe₂", "note": "0.7 per nm²; no bond to the surface; its class is unchecked against measurements", "r²SCAN+rVV10": -0.86, "rev-vdW-DF2": -0.79, "RPBE-D3": -1.04, "HSE06-D3": -1.37, "ωB97M-V": -1.04}], "agreement": {"margin": 0.05, "all methods": {"on_each_member's_sign": {"agree": 5, "disagree": 0}, "on_each_pair's_order": {"agree": 4, "disagree": 1, "too_close_to_tell": 5}}, "rev-vdW-DF2 against r²SCAN+rVV10": {"on_each_member's_sign": {"agree": 5, "disagree": 0}, "on_each_pair's_order": {"agree": 4, "disagree": 0, "too_close_to_tell": 6}, "mean_difference": 0.046, "mean_absolute_difference_as_percent_of_the_mean_size": 5.6, "mean_absolute_difference_in_changes_between_members_as_percent_of_their_mean_size": 31.0}, "RPBE-D3 against r²SCAN+rVV10": {"on_each_member's_sign": {"agree": 5, "disagree": 0}, "on_each_pair's_order": {"agree": 4, "disagree": 0, "too_close_to_tell": 6}, "mean_difference": -0.082, "mean_absolute_difference_as_percent_of_the_mean_size": 11.9, "mean_absolute_difference_in_changes_between_members_as_percent_of_their_mean_size": 206.9}, "HSE06-D3 against r²SCAN+rVV10": {"on_each_member's_sign": {"agree": 4, "disagree": 0}, "on_each_pair's_order": {"agree": 3, "disagree": 0, "too_close_to_tell": 3}, "mean_difference": -0.358, "mean_absolute_difference_as_percent_of_the_mean_size": 43.3, "mean_absolute_difference_in_changes_between_members_as_percent_of_their_mean_size": 345.2}, "ωB97M-V against r²SCAN+rVV10": {"on_each_member's_sign": {"agree": 4, "disagree": 0}, "on_each_pair's_order": {"agree": 3, "disagree": 0, "too_close_to_tell": 3}, "mean_difference": -0.173, "mean_absolute_difference_as_percent_of_the_mean_size": 20.9, "mean_absolute_difference_in_changes_between_members_as_percent_of_their_mean_size": 54.8}}}]}